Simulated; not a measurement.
{"material": "P6₃/mmc WSe₂(0001) on R-3m GeSb₂Te₄(0001)", "family": "junctions of semiconductors and insulators", "design": {"substrate": "GeSb2Te4", "film": "WSe2", "fit": 1}, "method": "One abrupt interface between two stoichiometric slabs in vacuum, at 0 K, with the film strained to the substrate. Indices are on the axes of each space group's standard setting. Each crystal was relaxed beforehand in r²SCAN+rVV10 in VASP. The learned potential PET-MAD ranked its faces and endings, and with D3 chose the arrangement, and but for magnetic metals and some other magnets set the film's thinning and inner displacements and each slab's far face, which DFT holds as they are. r²SCAN+rVV10 in our DFT code (PAW, 480 eV, dipole correction) relaxed up to 6 Å on each side of the interface, and the same atoms of each slab alone, for up to three pairs of endings. The values are those of the pair with the highest work of separation less the cost of its two cuts, which is the potential's less what the bare slabs gain in DFT. Band edges are those of the unstrained bulk crystals in HSE06, plus any spin–orbit shift, lined up by the atoms' potentials in each slab's middle, and followed to the interface along any field there. The spin–orbit shifts of GeSb₂Te₄ are HSE06's own, on that build. They're how far the whole zone's edges move, against the mean potential, when the coupling is turned on. The spin–orbit shifts of WSe₂ are from r²SCAN in VASP.", "check_against_measurements": {"summary": "The valence offsets were compared with published measurements on 103 pairs, whatever face was measured, and the conduction offsets on 40, many of them derived from measured gaps. They were 0.91 and 0.93 eV off (root mean square). Half of the valence offsets were within 0.38 eV, but 19 missed by over 1 eV, and the worst by 3.9 eV. Sorted afterwards, those with a face that is said to be made neutral by a partly filled plane, or with a warning of a field, did no better than predicting no change, and those with a gap of over 6 eV were about 1.2 eV off. The work and the dipole are unchecked. About a fifth of the library was added after this comparison: most of its magnets, ordered alloys and semimetals, every crystal of over 24 atoms, and those with Pr, Nd or a noble gas.", "properties": {"valence offset": {"bar": "missed, with a mean error in a change of 0.92 eV, against a bar of 0.35 and 1.76 for predicting no change", "least_change_taken_as_resolved": "0.95 eV"}, "conduction offset": {"bar": "missed, with a mean error in a change of 0.70 eV, against a bar of 0.35 and 1.42 for predicting no change", "least_change_taken_as_resolved": "0.95 eV"}}}, "known_limit": "Our DFT code often warns that a k-mesh, which is shifted off Γ, lacks the crystal's symmetry. For 107 bulk crystals with that warning, the HSE06 gaps were within 0.1 eV of VASP's. Its effect on the slabs is untested.", "warnings": ["GeSb₂Te₄ is a small ordered cell, which stands for a crystal whose mixed atoms are usually disordered. Its gap and band edges may differ from a random one's by a few tenths of an eV.", "Nothing tests how far the two crystals would react in time, or whether this interface could be grown. Other faces, endings or oxygen contents can give very different values."], "caution": "Some of these results are doubtful; see the notes after them.", "substrate": {"formula": "GeSb2Te4", "space_group": "R-3m", "lattice_lengths_A": [4.26, 4.26, 41.25], "face": "(0001)", "cells_in_the_ending": 1, "outer_planes_before_relaxing": "Te, Sb at 1.7 Å", "on_the_relaxed_bare_face": "each element's outermost atom lies at a depth of 0.0 Å for Te, 1.7 Å for Sb and 5.4 Å for Ge", "hse06_gap_eV": 0.12, "r2scan_rvv10_gap_without_spin_orbit_coupling_eV": 0.31, "spin_orbit_coupling_included": true, "bare_ionisation_energy_eV": 4.61, "bare_electron_affinity_eV": 4.48}, "film": {"formula": "WSe2", "space_group": "P6_3/mmc", "lattice_lengths_A": [3.299, 3.299, 13.083], "face": "(0001)", "cells_in_the_ending": 1, "outer_planes_before_relaxing": "Se, W at 1.7 Å", "on_the_relaxed_bare_face": "each element's outermost atom lies at a depth of 0.0 Å for Se and 1.7 Å for W", "note": "The lattice lengths are the unstrained crystal's, and the bare levels the strained film's.", "hse06_gap_eV": 1.4, "r2scan_rvv10_gap_without_spin_orbit_coupling_eV": 1.12, "spin_orbit_coupling_included": true, "bare_ionisation_energy_eV": 5.0, "bare_electron_affinity_eV": 3.6}, "fit": "7 cells of WSe₂(0001) on 4 of GeSb₂Te₄(0001), with [1-540] along [1-210], in 62.9 Å² and 140 atoms; the film is strained by −2.4% and −2.4% in the plane and +1.6% along its normal", "values": {"valence_offset_eV": -0.4, "conduction_offset_eV": 0.87, "work_of_separation_J_per_m2": 0.28, "shortest_distance_across_A": 3.59, "interface_dipole_eV": -0.01, "alignment": "straddling (type I), with the lower conduction edge in GeSb₂Te₄ and the higher valence edge in GeSb₂Te₄"}, "standard_errors": {}, "definitions": {"valence_offset_eV": "The film's valence edge less the substrate's.", "conduction_offset_eV": "The film's conduction edge less the substrate's.", "work_of_separation_J_per_m2": "The energy to part the interface into two relaxed slabs, with the film still strained.", "shortest_distance_across_A": "The shortest distance between an atom of the substrate and one of the film.", "interface_dipole_eV": "How far joining raises the film's levels against the substrate's, from where a common vacuum level puts them."}, "search": ["the learned potential PET-MAD, with D3's dispersion, relaxed 32 placings, and has a work of separation of 0.31 J/m² for this one", "GeSb₂Te₄ ends, before relaxing and in one cell of its face, in Te, Sb at 1.7 Å", "WSe₂ ends, before relaxing and in one cell of its face, in Se, W at 1.7 Å"], "other_endings": [], "bonding": "shortest distance across 3.59 Å (Se–Te, the film's atom first); contacts within 1.17 times their covalent radii and 0.7 Å of both atoms' shortest: none", "structure": {"cell_A": [[8.52, 0.0, 0.0], [-4.26, 7.378, 0.0], [0.0, 0.0, 64.8]], "symbols": "Te Sb Te Ge Te Sb Te Te Sb Te Ge Te Sb Te Te Sb Te Ge Te Sb Te Te Sb Te Ge Te Sb Te Te Sb Te Ge Te Sb Te Te Sb Te Ge Te Sb Te Te Sb Te Ge Te Sb Te Te Sb Te Ge Te Sb Te Se W Se Se W Se Se W Se Se W Se Se W Se Se W Se Se W Se Se W Se Se W Se Se W Se Se W Se Se W Se Se W Se Se W Se Se W Se Se W Se Se W Se Se W Se Se W Se Se W Se Se W Se Se W Se Se W Se Se W Se Se W Se Se W Se Se W Se Se W Se", "substrate_atoms": 56, "positions_from_the_learned_potential_A": [[0.0, 2.46, 6.67], [2.14, 1.23, 8.37], [0.0, 0.0, 10.38], [-0.0, 2.46, 12.04], [2.13, 1.23, 13.73], [2.13, 3.69, 15.73], [-0.0, 2.46, 17.43], [2.13, 1.23, 20.39], [0.0, 0.0, 22.09], [0.0, 2.46, 24.1], [2.13, 1.23, 25.79], [2.13, 3.7, 27.44], [-0.0, 2.45, 29.45], [2.13, 1.22, 31.16], [-2.13, 6.15, 6.67], [0.01, 4.92, 8.37], [-2.13, 3.69, 10.38], [-2.13, 6.15, 12.04], [-0.0, 4.92, 13.73], [-0.0, 7.38, 15.73], [-2.13, 6.15, 17.43], [-0.0, 4.92, 20.39], [-2.13, 3.69, 22.09], [-2.13, 6.15, 24.1], [-0.0, 4.92, 25.79], [4.26, 0.0, 27.44], [-2.14, 6.16, 29.44], [-0.01, 4.93, 31.11], [4.26, 2.46, 6.67], [6.4, 1.23, 8.37], [4.26, 0.0, 10.38], [4.26, 2.46, 12.04], [6.39, 1.23, 13.73], [6.39, 3.69, 15.73], [4.26, 2.46, 17.43], [6.39, 1.23, 20.39], [4.26, 0.0, 22.09], [4.26, 2.46, 24.1], [6.39, 1.23, 25.79], [6.39, 3.69, 27.44], [4.26, 2.46, 29.47], [6.4, 1.24, 31.16], [2.13, 6.15, 6.67], [4.27, 4.92, 8.37], [2.13, 3.69, 10.38], [2.13, 6.15, 12.04], [4.26, 4.92, 13.73], [4.26, 7.38, 15.73], [2.13, 6.15, 17.43], [4.26, 4.92, 20.39], [2.13, 3.69, 22.09], [2.13, 6.15, 24.1], [4.26, 4.92, 25.79], [-0.0, 0.0, 27.44], [2.14, 6.15, 29.45], [4.25, 4.92, 31.15], [4.37, 2.31, 58.13], [4.98, 0.55, 56.43], [4.37, 2.31, 54.74], [4.97, 0.57, 51.42], [4.37, 2.32, 49.72], [4.97, 0.57, 48.03], [4.36, 2.32, 44.78], [4.97, 0.56, 43.08], [4.36, 2.32, 41.39], [4.97, 0.57, 38.07], [4.36, 2.33, 36.37], [4.97, 0.57, 34.68], [1.94, 4.42, 58.13], [2.54, 2.66, 56.43], [1.93, 4.42, 54.74], [2.54, 2.67, 51.42], [1.93, 4.43, 49.72], [2.54, 2.67, 48.03], [1.93, 4.43, 44.78], [2.54, 2.67, 43.08], [1.93, 4.43, 41.39], [2.54, 2.68, 38.07], [1.93, 4.44, 36.38], [2.54, 2.69, 34.68], [1.33, 1.26, 58.13], [-2.33, 6.88, 56.43], [1.32, 1.26, 54.74], [-2.33, 6.89, 51.42], [1.32, 1.27, 49.72], [-2.33, 6.89, 48.03], [1.32, 1.27, 44.78], [-2.33, 6.89, 43.08], [1.32, 1.27, 41.39], [-2.33, 6.9, 38.07], [1.32, 1.27, 36.37], [-2.33, 6.89, 34.68], [-0.5, 6.53, 58.13], [0.11, 4.77, 56.43], [-0.5, 6.53, 54.74], [0.11, 4.78, 51.42], [-0.5, 6.54, 49.72], [0.1, 4.78, 48.03], [-0.51, 6.54, 44.78], [0.1, 4.78, 43.08], [-0.51, 6.54, 41.39], [0.1, 4.79, 38.07], [-0.51, 6.54, 36.38], [0.11, 4.79, 34.7], [-1.11, 3.37, 58.13], [-0.5, 1.61, 56.43], [-1.11, 3.36, 54.74], [-0.5, 1.62, 51.42], [-1.11, 3.38, 49.72], [-0.5, 1.62, 48.03], [-1.12, 3.37, 44.78], [-0.51, 1.62, 43.08], [-1.12, 3.37, 41.39], [-0.5, 1.62, 38.07], [-1.12, 3.38, 36.38], [-0.5, 1.63, 34.68], [6.8, 0.2, 58.13], [3.15, 5.83, 56.43], [6.8, 0.2, 54.74], [3.15, 5.84, 51.42], [6.8, 0.21, 49.72], [3.15, 5.84, 48.03], [6.8, 0.21, 44.78], [3.14, 5.83, 43.08], [6.8, 0.21, 41.39], [3.15, 5.85, 38.07], [6.79, 0.22, 36.37], [3.14, 5.85, 34.68], [4.98, 5.47, 58.13], [5.58, 3.72, 56.43], [4.98, 5.47, 54.74], [5.58, 3.73, 51.42], [4.97, 5.48, 49.72], [5.58, 3.73, 48.03], [4.97, 5.48, 44.78], [5.58, 3.73, 43.08], [4.97, 5.48, 41.39], [5.58, 3.73, 38.07], [4.97, 5.49, 36.37], [5.59, 3.73, 34.68]], "relaxed_positions_A": [[0.0, 2.46, 6.67], [2.14, 1.23, 8.37], [0.0, 0.0, 10.38], [0.0, 2.46, 12.04], [2.13, 1.23, 13.73], [2.13, 3.69, 15.73], [0.0, 2.46, 17.43], [2.13, 1.23, 20.39], [0.0, 0.0, 22.09], [0.0, 2.46, 24.1], [2.13, 1.23, 25.79], [2.15, 3.68, 27.47], [-0.02, 2.46, 29.45], [2.14, 1.21, 31.17], [-2.13, 6.15, 6.67], [0.01, 4.92, 8.37], [-2.13, 3.69, 10.38], [-2.13, 6.15, 12.04], [0.0, 4.92, 13.73], [0.0, 7.38, 15.73], [-2.13, 6.15, 17.43], [0.0, 4.92, 20.39], [-2.13, 3.69, 22.09], [-2.13, 6.15, 24.1], [0.0, 4.92, 25.79], [4.28, -0.01, 27.47], [-2.15, 6.16, 29.45], [0.02, 4.91, 31.13], [4.26, 2.46, 6.67], [6.4, 1.23, 8.37], [4.26, 0.0, 10.38], [4.26, 2.46, 12.04], [6.39, 1.23, 13.73], [6.39, 3.69, 15.73], [4.26, 2.46, 17.43], [6.39, 1.23, 20.39], [4.26, 0.0, 22.09], [4.26, 2.46, 24.1], [6.39, 1.23, 25.79], [6.41, 3.67, 27.47], [4.25, 2.47, 29.48], [6.42, 1.22, 31.17], [2.13, 6.15, 6.67], [4.27, 4.92, 8.37], [2.13, 3.69, 10.38], [2.13, 6.15, 12.04], [4.26, 4.92, 13.73], [4.26, 7.38, 15.73], [2.13, 6.15, 17.43], [4.26, 4.92, 20.39], [2.13, 3.69, 22.09], [2.13, 6.15, 24.1], [4.26, 4.92, 25.79], [0.02, -0.01, 27.46], [2.12, 6.16, 29.45], [4.28, 4.91, 31.16], [4.37, 2.32, 58.11], [4.97, 0.56, 56.41], [4.37, 2.32, 54.72], [4.97, 0.57, 51.4], [4.36, 2.33, 49.7], [4.97, 0.58, 48.01], [4.36, 2.33, 44.76], [4.97, 0.57, 43.06], [4.36, 2.33, 41.37], [4.97, 0.57, 38.08], [4.36, 2.33, 36.38], [4.97, 0.57, 34.69], [1.94, 4.43, 58.11], [2.54, 2.67, 56.41], [1.93, 4.43, 54.72], [2.54, 2.68, 51.4], [1.93, 4.44, 49.7], [2.54, 2.68, 48.01], [1.93, 4.44, 44.76], [2.53, 2.68, 43.06], [1.93, 4.44, 41.37], [2.54, 2.68, 38.08], [1.93, 4.44, 36.4], [2.54, 2.69, 34.69], [1.33, 1.27, 58.11], [-2.33, 6.89, 56.41], [1.32, 1.27, 54.72], [-2.33, 6.9, 51.4], [1.32, 1.28, 49.7], [-2.33, 6.9, 48.01], [1.32, 1.28, 44.76], [-2.33, 6.9, 43.06], [1.32, 1.28, 41.37], [-2.34, 6.89, 38.08], [1.32, 1.27, 36.38], [-2.33, 6.89, 34.69], [-0.5, 6.54, 58.11], [0.11, 4.78, 56.41], [-0.5, 6.54, 54.72], [0.11, 4.79, 51.4], [-0.5, 6.55, 49.7], [0.1, 4.79, 48.01], [-0.51, 6.55, 44.76], [0.1, 4.79, 43.06], [-0.51, 6.55, 41.37], [0.1, 4.79, 38.09], [-0.51, 6.54, 36.39], [0.11, 4.78, 34.72], [-1.11, 3.37, 58.11], [-0.5, 1.62, 56.41], [-1.11, 3.37, 54.72], [-0.5, 1.63, 51.4], [-1.11, 3.39, 49.7], [-0.5, 1.63, 48.01], [-1.12, 3.38, 44.76], [-0.51, 1.63, 43.06], [-1.12, 3.38, 41.37], [-0.5, 1.62, 38.08], [-1.12, 3.38, 36.39], [-0.5, 1.63, 34.69], [6.8, 0.21, 58.11], [3.15, 5.83, 56.41], [6.8, 0.21, 54.72], [3.15, 5.85, 51.4], [6.8, 0.22, 49.7], [3.15, 5.85, 48.01], [6.8, 0.22, 44.76], [3.14, 5.84, 43.06], [6.8, 0.22, 41.37], [3.15, 5.85, 38.08], [6.8, 0.22, 36.38], [3.14, 5.84, 34.69], [4.98, 5.48, 58.11], [5.58, 3.73, 56.41], [4.98, 5.48, 54.72], [5.58, 3.74, 51.4], [4.97, 5.49, 49.7], [5.58, 3.74, 48.01], [4.97, 5.49, 44.76], [5.58, 3.74, 43.06], [4.97, 5.49, 41.37], [5.58, 3.73, 38.08], [4.97, 5.49, 36.38], [5.58, 3.73, 34.69]], "largest_force_eV_per_A": 0.014}, "notes_on_the_results": {"warnings": ["Spin–orbit coupling may close or invert GeSb₂Te₄'s gap, so its edges may be out by a few tenths of an eV.", "The comparison with measurements had no search of the whole zone, and took every spin–orbit shift from r²SCAN, so it doesn't test how the edges of GeSb₂Te₄ are found here."]}, "run_times": ["structure search with the learned potential PET-MAD and D3 (140 atoms): 271 s on 16 vCPUs (AMD EPYC).", "r²SCAN+rVV10 potentials and edges of a bulk crystal in our DFT code, 2 runs (6 to 7 atoms): 6 to 18 s each on 16 vCPUs (AMD EPYC, Intel Xeon).", "HSE06 band edges of a bulk crystal in our DFT code, 2 runs (6 to 7 atoms): 15 to 31 s each on 16 vCPUs (AMD EPYC).", "r²SCAN+rVV10 relaxation of a slab in our DFT code, 3 runs (56 to 140 atoms): 43 to 284 s each on 16 vCPUs (AMD EPYC, Intel Xeon).", "r²SCAN+rVV10 single point of a slab in our DFT code, 3 runs (56 to 140 atoms): 46 to 1,199 s each on 16 vCPUs (AMD EPYC, Intel Xeon).", "HSE06 band edges of GeSb₂Te₄, at listed points and over the zone, in our DFT code (7 atoms): 35 s on 16 vCPUs (Intel Xeon).", "HSE06 band edges of GeSb₂Te₄ over the zone, without and with spin–orbit coupling, each started from r²SCAN, in our DFT code (7 atoms): 131 s on 16 vCPUs (Intel Xeon).", "HSE06 band edges of WSe₂, at listed points and over the zone, in our DFT code (6 atoms): 14 s on 16 vCPUs (AMD EPYC)."]}